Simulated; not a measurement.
{"series": "Adsorption of SF6 on metals with adsorbed O", "what_changes": "the metal, with its usual cover of O", "about": "These values are gathered from the members' own records, and the series may have further members that aren't given here. A pair of members is compared in the methods that have both. The methods disagree on it if two put it in opposite orders, each by more than any stated margin, and it's otherwise too close to tell if one is within that margin. Signs are counted likewise. A percentage is null where the mean size is within the margin. Agreement between methods doesn't show that they're right.", "quantities": [{"quantity": "adsorption energy, in eV", "methods_and_checks": ["Plane-wave PAW DFT, with one adsorbate in a periodic slab's cell. A learned potential proposed the poses, r²SCAN+rVV10 relaxed the best, and the other functionals took its lowest structure, which they relaxed again on metals and left as it was elsewhere, so another form may be lower in them. Each value is for the lowest structure found in which the adsorbate stays whole, counted from the clean slab and the free adsorbate, and is negative for binding. A member that reacted in every start, or in effect in its lowest structure, is missing. Reactions weren't searched for and no barrier was calculated, so a member with no remark on a lower product may be only metastable too. Members can also differ in their cell, as each one's coverage shows, and unlike surfaces in their slab's thickness and in how fully they're ended."], "members": [{"member": "Mo(110), with half a layer of O in threefold hollows (2×1)", "note": "0.9 per nm²; no bond to the surface; the search also met a lower product of a reaction, at -4.49 eV in r²SCAN+rVV10; its class is unchecked against measurements", "r²SCAN+rVV10": -0.33, "rev-vdW-DF2": -0.23}, {"member": "Ru(0001), with a quarter layer of O in hcp hollows (2×2)", "note": "1.0 per nm²; F partly bonded to the surface's Ru at 2.65 Å; the search also met a lower product of a reaction, at -2.05 eV in r²SCAN+rVV10; its class is unchecked against measurements", "r²SCAN+rVV10": -0.39, "rev-vdW-DF2": -0.25}, {"member": "W(110), with half a layer of O in threefold hollows (2×1)", "note": "0.9 per nm²; no bond to the surface; the search also met a lower product of a reaction, at -3.87 eV in r²SCAN+rVV10; its class is unchecked against measurements", "r²SCAN+rVV10": -0.32, "rev-vdW-DF2": -0.22}, {"member": "Ir(111), with a quarter layer of O in fcc hollows (2×2)", "note": "1.0 per nm²; no bond to the surface; its class is unchecked against measurements", "r²SCAN+rVV10": -0.36, "rev-vdW-DF2": -0.24, "vdW-DF2": -0.27}], "agreement": {"margin": 0.05, "all methods": {"on_each_member's_sign": {"agree": 4, "disagree": 0}, "on_each_pair's_order": {"agree": 0, "disagree": 0, "too_close_to_tell": 6}}, "rev-vdW-DF2 against r²SCAN+rVV10": {"on_each_member's_sign": {"agree": 4, "disagree": 0}, "on_each_pair's_order": {"agree": 0, "disagree": 0, "too_close_to_tell": 6}, "mean_difference": 0.115, "mean_absolute_difference_as_percent_of_the_mean_size": 32.9, "mean_absolute_difference_in_changes_between_members_as_percent_of_their_mean_size": null}}}]}